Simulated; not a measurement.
{"material": "amorphous Si₅₉Al₄₁ oxynitride with 39% N", "family": "silicate, aluminate and oxynitride glasses", "design": {"Al": 41, "Mg": 0, "Sr": 0, "La": 0, "Y": 0, "Sc": 0, "Ta": 0, "Ti": 0, "nitrogen": 39}, "nominal_atomic_percent": {"Si": 23.58, "Al": 16.39, "O": 36.62, "N": 23.41}, "method": "One small cell of this glass, which a learned potential quenched from the melt. r²SCAN in the DFT code relaxed the atoms without spin, in a cell whose volume the potential had set, and HSE06 was run on the result. A gap lies between a cell's highest filled and lowest empty levels at Γ, so tail and defect states count. The formation energy is from the elements' crystals and O₂ and N₂ molecules, with no correction. The quench is many orders of magnitude faster than any real melt's, and the glass has no hydrogen or pores, so a deposited film may be denser or lighter. This composition may crystallise, unmix or lose nitrogen when it is really melted.", "check_against_measurements": "None of these values has been checked against measurements.", "atoms_in_the_cell": {"Al": 13, "N": 19, "O": 29, "Si": 19}, "shows_crystalline_order": false, "formation_energy_ev_per_atom": -2.152, "r2scan_gap_ev": 3.325, "hse06_gap_ev": 4.275, "relaxation": {"converged": true, "steps": 6, "energy_change_ev": -0.116, "largest_force_left_ev_per_angstrom": 0.02}, "structure_from_the_learned_potential": {"cubic_cell_side_angstrom": 9.871, "positions_angstrom": {"Al": [[4.257, 9.598, 8.97], [9.198, 4.282, 1.359], [1.814, 0.941, 9.002], [4.946, 2.721, 2.803], [7.64, 5.756, 9.083], [0.2, 8.768, 2.214], [3.383, 6.195, 4.935], [7.216, 0.46, 2.096], [0.079, 1.427, 1.272], [6.036, 7.165, 4.004], [9.099, 7.663, 6.682], [8.661, 4.595, 6.43], [3.005, 0.641, 1.881]], "N": [[9.261, 2.655, 2.35], [4.487, 5.516, 8.103], [0.712, 2.21, 9.674], [3.963, 0.953, 5.236], [2.56, 3.42, 8.099], [7.892, 9.0, 6.378], [2.024, 7.054, 8.72], [4.447, 7.964, 9.762], [0.254, 4.022, 7.328], [0.477, 4.926, 0.09], [5.779, 8.797, 4.702], [9.395, 5.094, 3.067], [0.577, 9.422, 8.864], [3.118, 8.013, 4.869], [6.271, 1.948, 1.675], [9.036, 6.993, 8.528], [0.387, 7.823, 3.729], [5.184, 4.229, 1.817], [0.907, 8.231, 6.399]], "O": [[3.334, 0.841, 0.175], [3.304, 5.74, 0.728], [8.98, 6.185, 5.604], [1.838, 2.81, 5.324], [7.65, 6.978, 3.547], [8.847, 9.821, 1.228], [5.55, 0.114, 7.912], [1.307, 0.236, 1.854], [2.407, 5.265, 5.982], [5.132, 6.853, 2.41], [1.522, 0.327, 4.488], [5.316, 3.187, 9.236], [6.711, 6.599, 0.359], [7.931, 0.267, 3.704], [3.292, 5.391, 3.409], [7.642, 4.185, 0.313], [6.372, 8.937, 1.613], [2.828, 9.664, 7.871], [4.813, 3.084, 6.809], [8.439, 3.464, 5.12], [5.354, 3.114, 4.395], [0.032, 7.608, 0.842], [3.952, 9.476, 2.823], [3.101, 2.101, 2.977], [7.625, 9.163, 9.052], [7.132, 5.108, 7.371], [5.273, 6.104, 5.411], [6.602, 1.313, 5.765], [6.211, 7.437, 7.575]], "Si": [[3.604, 6.582, 9.23], [6.166, 3.369, 0.745], [9.066, 3.575, 3.684], [5.71, 6.025, 7.022], [6.778, 8.99, 7.667], [5.218, 2.096, 5.615], [0.955, 3.656, 8.882], [4.158, 5.483, 2.084], [9.091, 8.698, 9.522], [1.489, 8.551, 4.868], [1.619, 8.522, 7.859], [0.576, 6.518, 9.47], [2.56, 1.595, 4.546], [4.203, 9.268, 4.426], [4.254, 3.772, 8.156], [5.717, 7.669, 0.989], [7.13, 9.793, 5.069], [1.793, 3.916, 6.557], [9.134, 6.536, 3.931]]}}, "structure_relaxed_by_dft": {"cubic_cell_side_angstrom": 9.871, "positions_angstrom": {"Al": [[4.258, 9.615, 8.945], [9.21, 4.279, 1.362], [1.786, 0.906, 9.029], [4.95, 2.741, 2.856], [7.632, 5.755, 9.08], [0.175, 8.775, 2.225], [3.38, 6.183, 4.926], [7.218, 0.468, 2.092], [0.075, 1.429, 1.264], [6.045, 7.176, 3.962], [9.099, 7.654, 6.673], [8.664, 4.575, 6.422], [3.011, 0.649, 1.895]], "N": [[9.227, 2.648, 2.334], [4.489, 5.531, 8.067], [0.709, 2.214, 9.665], [3.976, 0.933, 5.257], [2.567, 3.471, 8.109], [7.922, 9.02, 6.373], [2.018, 7.049, 8.725], [4.452, 7.973, 9.728], [0.26, 4.046, 7.336], [0.496, 4.927, 0.11], [5.81, 8.808, 4.653], [9.384, 5.085, 3.073], [0.546, 9.41, 8.854], [3.134, 8.002, 4.878], [6.24, 1.946, 1.711], [9.036, 6.994, 8.51], [0.387, 7.819, 3.736], [5.22, 4.256, 1.901], [0.907, 8.212, 6.39]], "O": [[3.327, 0.839, 0.174], [3.347, 5.705, 0.696], [8.974, 6.171, 5.59], [1.868, 2.799, 5.363], [7.662, 6.992, 3.511], [8.839, 9.816, 1.195], [5.546, 0.12, 7.874], [1.295, 0.237, 1.849], [2.377, 5.287, 5.978], [5.104, 6.881, 2.382], [1.534, 0.317, 4.488], [5.264, 3.247, 9.32], [6.716, 6.604, 0.354], [7.982, 0.23, 3.675], [3.252, 5.408, 3.384], [7.642, 4.187, 0.326], [6.366, 8.945, 1.613], [2.801, 9.659, 7.873], [4.854, 3.035, 6.881], [8.499, 3.418, 5.125], [5.312, 3.13, 4.457], [9.853, 7.603, 0.84], [3.93, 9.48, 2.845], [3.098, 2.095, 3.002], [7.582, 9.136, 9.059], [7.139, 5.112, 7.364], [5.283, 6.098, 5.379], [6.637, 1.305, 5.713], [6.209, 7.456, 7.526]], "Si": [[3.608, 6.584, 9.218], [6.158, 3.383, 0.805], [9.068, 3.564, 3.675], [5.714, 6.041, 6.993], [6.786, 9.003, 7.641], [5.225, 2.064, 5.643], [0.967, 3.665, 8.883], [4.16, 5.489, 2.089], [9.055, 8.701, 9.528], [1.505, 8.542, 4.869], [1.6, 8.513, 7.858], [0.566, 6.515, 9.462], [2.572, 1.58, 4.571], [4.222, 9.261, 4.44], [4.263, 3.783, 8.175], [5.711, 7.686, 0.972], [7.168, 9.777, 5.04], [1.801, 3.93, 6.567], [9.131, 6.531, 3.928]]}}, "run_times": ["a learned potential's quench at 7 K/ps in LAMMPS, 4 melts to a run, 4 runs (398 to 400 atoms): 4,247 to 4,650 s each on 4 vCPUs (AMD EPYC).", "a learned potential's quench of 6 small cells in LAMMPS (80 atoms): 249 s on 4 vCPUs (AMD EPYC).", "r²SCAN relaxation, 6 runs (80 atoms): 14 to 29 s each on 16 vCPUs (AMD EPYC, Intel Xeon).", "r²SCAN single point, 6 runs (80 atoms): 6 to 13 s each on 16 vCPUs (Intel Xeon).", "HSE06 single point, 6 runs (80 atoms): 20 to 26 s each on 16 vCPUs (Intel Xeon)."]}